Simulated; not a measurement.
{"material": "I4/mmm Ba₂ZrO₄(001) on F-43m InAs(110)", "family": "junctions of semiconductors and insulators", "design": {"substrate": "InAs", "film": "Ba2ZrO4", "fit": 1}, "method": "One abrupt interface between two stoichiometric slabs in vacuum, at 0 K, with the film strained to the substrate. Indices are on the axes of each space group's standard setting. Each crystal was relaxed beforehand in r²SCAN+rVV10 in VASP. The learned potential PET-MAD ranked its faces and endings, and with D3 chose the arrangement, and but for magnetic metals and some other magnets set the film's thinning and inner displacements and each slab's far face, which DFT holds as they are. r²SCAN+rVV10 in our DFT code (PAW, 480 eV, dipole correction) relaxed up to 6 Å on each side of the interface, and the same atoms of each slab alone, for up to three pairs of endings. The values are those of the pair with the highest work of separation less the cost of its two cuts, which is the potential's less what the bare slabs gain in DFT. Band edges are those of the unstrained bulk crystals in HSE06, plus any spin–orbit shift from r²SCAN in VASP, lined up by the atoms' potentials in each slab's middle, and followed to the interface along any field there.", "check_against_measurements": {"summary": "The valence offsets were compared with published measurements on 103 pairs, whatever face was measured, and the conduction offsets on 40, many of them derived from measured gaps. They were 0.91 and 0.93 eV off (root mean square). Half of the valence offsets were within 0.38 eV, but 19 missed by over 1 eV, and the worst by 3.9 eV. Sorted afterwards, those with a face that is said to be made neutral by a partly filled plane, or with a warning of a field, did no better than predicting no change, and those with a gap of over 6 eV were about 1.2 eV off. The work and the dipole are unchecked. About a fifth of the library was added after this comparison: most of its magnets, ordered alloys and semimetals, every crystal of over 24 atoms, and those with Pr, Nd or a noble gas.", "properties": {"valence offset": {"bar": "missed, with a mean error in a change of 0.92 eV, against a bar of 0.35 and 1.76 for predicting no change", "least_change_taken_as_resolved": "0.95 eV"}, "conduction offset": {"bar": "missed, with a mean error in a change of 0.70 eV, against a bar of 0.35 and 1.42 for predicting no change", "least_change_taken_as_resolved": "0.95 eV"}}}, "known_limit": "Our DFT code often warns that a k-mesh, which is shifted off Γ, lacks the crystal's symmetry. For 107 bulk crystals with that warning, the HSE06 gaps were within 0.1 eV of VASP's. Its effect on the slabs is untested.", "warnings": ["Nothing tests how far the two crystals would react in time, or whether this interface could be grown. Other faces, endings or oxygen contents can give very different values."], "caution": "Some of these results are doubtful; see the notes after them.", "substrate": {"formula": "InAs", "space_group": "F-43m", "lattice_lengths_A": [6.088, 6.088, 6.088], "face": "(110)", "cells_in_the_ending": 1, "outer_planes_before_relaxing": "InAs, InAs at 2.2 Å", "on_the_relaxed_bare_face": "each element's outermost atom lies at a depth of 0.0 Å for As and 0.7 Å for In", "hse06_gap_eV": 0.29, "r2scan_rvv10_gap_without_spin_orbit_coupling_eV": 0.12, "spin_orbit_coupling_included": true, "bare_ionisation_energy_eV": 5.13, "bare_electron_affinity_eV": 4.84}, "film": {"formula": "Ba2ZrO4", "space_group": "I4/mmm", "lattice_lengths_A": [4.182, 4.182, 13.431], "face": "(001)", "cells_in_the_ending": 1, "outer_planes_before_relaxing": "BaO, ZrO₂ at 2.1 Å", "on_the_relaxed_bare_face": "each element's outermost atom lies at a depth of 0.0 Å for O, 0.1 Å for Ba and 2.1 Å for Zr", "note": "The lattice lengths are the unstrained crystal's, and the bare levels the strained film's.", "hse06_gap_eV": 4.61, "r2scan_rvv10_gap_without_spin_orbit_coupling_eV": 3.61, "spin_orbit_coupling_included": true, "bare_ionisation_energy_eV": 4.69, "bare_electron_affinity_eV": 0.08}, "fit": "3 cells of Ba₂ZrO₄(001) on 2 of InAs(110), with [010] along [1-10], in 52.4 Å² and 107 atoms; the film is strained by +2.9% and −2.9% in the plane and +0.2% along its normal", "values": {"valence_offset_eV": -2.14, "conduction_offset_eV": 2.18, "work_of_separation_J_per_m2": 0.6, "shortest_distance_across_A": 2.15, "interface_dipole_eV": -2.58, "alignment": "straddling (type I), with the lower conduction edge in InAs and the higher valence edge in InAs"}, "standard_errors": {}, "definitions": {"valence_offset_eV": "The film's valence edge less the substrate's.", "conduction_offset_eV": "The film's conduction edge less the substrate's.", "work_of_separation_J_per_m2": "The energy to part the interface into two relaxed slabs, with the film still strained.", "shortest_distance_across_A": "The shortest distance between an atom of the substrate and one of the film.", "interface_dipole_eV": "How far joining raises the film's levels against the substrate's, from where a common vacuum level puts them."}, "search": ["the learned potential PET-MAD, with D3's dispersion, relaxed 32 placings, and has a work of separation of 0.63 J/m² for this one", "InAs ends, before relaxing and in one cell of its face, in InAs, InAs at 2.2 Å", "Ba₂ZrO₄ ends, before relaxing and in one cell of its face, in BaO, ZrO₂ at 2.1 Å"], "other_endings": [], "bonding": "shortest distance across 2.15 Å (O–In, the film's atom first); contacts within 1.17 times their covalent radii and 0.7 Å of both atoms' shortest: O–In 1.9 per nm² at 2.15 Å, Ba–As 5.7 per nm² at 3.09–3.57 Å", "structure": {"cell_A": [[4.305, 0.0, 0.0], [0.0, 12.175, 0.0], [0.0, 0.0, 56.0]], "symbols": "In As In As In As In As In As In As In As In As In As In As In As In As In As In As In As In As In As In As In As In As In As In As O Ba Zr O O Ba O O Ba Zr O O Ba O O Ba Zr O O Ba O O Ba Zr O O Ba O O Ba Zr O O Ba O O Ba Zr O O Ba O O Ba Zr O O Ba O O Ba Zr O O Ba O O Ba Zr O O Ba O", "substrate_atoms": 44, "positions_from_the_learned_potential_A": [[0.0, 0.43, 7.63], [2.16, 1.72, 6.89], [2.16, 3.03, 9.21], [0.01, 4.55, 9.33], [0.0, 0.02, 11.48], [2.16, 1.55, 11.42], [2.15, 3.04, 13.6], [0.0, 4.57, 13.6], [4.3, 6.09, 15.75], [2.15, 1.52, 15.75], [2.15, 3.04, 17.9], [4.3, 4.57, 17.9], [0.0, 0.0, 20.05], [2.15, 1.52, 20.05], [2.15, 3.04, 22.21], [0.0, 4.57, 22.21], [4.3, 12.1, 24.44], [2.15, 1.43, 24.28], [2.14, 2.94, 26.38], [4.29, 4.47, 26.35], [4.29, 0.24, 28.98], [2.14, 1.68, 28.61], [0.0, 6.52, 7.63], [2.16, 7.81, 6.89], [2.16, 9.12, 9.21], [0.01, 10.64, 9.33], [0.0, 6.11, 11.48], [2.16, 7.64, 11.42], [2.15, 9.13, 13.6], [0.0, 10.65, 13.6], [4.3, 12.18, 15.75], [2.15, 7.61, 15.75], [2.15, 9.13, 17.9], [4.3, 10.65, 17.9], [0.0, 6.09, 20.05], [2.15, 7.61, 20.05], [2.15, 9.13, 22.21], [0.0, 10.65, 22.21], [4.3, 6.14, 24.29], [2.15, 7.67, 24.39], [2.14, 9.25, 26.52], [4.29, 10.74, 26.76], [4.28, 6.43, 27.99], [2.13, 7.7, 28.7], [4.28, 4.07, 49.11], [2.14, 2.04, 48.99], [4.29, 4.07, 47.04], [2.13, 4.07, 47.05], [4.26, 2.04, 47.01], [2.14, 2.04, 45.03], [4.29, 4.08, 44.89], [2.14, 2.04, 42.43], [4.29, 4.07, 42.3], [2.14, 2.04, 40.31], [4.29, 2.04, 40.31], [2.14, 4.07, 40.31], [4.29, 4.07, 38.32], [2.14, 2.04, 38.18], [4.29, 3.78, 35.78], [2.14, 2.03, 35.56], [4.29, 4.1, 33.65], [2.14, 4.08, 33.7], [4.29, 2.03, 33.31], [2.14, 2.23, 31.64], [4.29, 4.35, 31.64], [4.28, 0.01, 49.11], [2.14, 10.16, 48.99], [4.29, 0.01, 47.04], [2.13, 0.01, 47.05], [4.26, 10.16, 47.01], [2.14, 10.16, 45.03], [4.29, 0.02, 44.89], [2.14, 10.15, 42.43], [4.29, 0.01, 42.3], [2.14, 10.15, 40.31], [4.29, 10.15, 40.31], [2.14, 0.01, 40.31], [4.29, 0.01, 38.32], [2.14, 10.15, 38.18], [4.29, 0.02, 35.5], [2.14, 10.15, 35.54], [4.29, 12.17, 33.45], [2.14, 0.0, 33.35], [4.29, 10.15, 33.39], [2.15, 10.02, 31.46], [4.29, 11.96, 31.1], [4.28, 8.13, 49.11], [2.14, 6.1, 48.99], [4.29, 8.13, 47.04], [2.13, 8.13, 47.05], [4.26, 6.1, 47.01], [2.14, 6.1, 45.03], [4.29, 8.13, 44.89], [2.14, 6.1, 42.43], [4.29, 8.12, 42.3], [2.14, 6.1, 40.31], [4.29, 6.1, 40.31], [2.14, 8.12, 40.31], [4.29, 8.12, 38.32], [2.14, 6.1, 38.18], [4.29, 8.38, 35.79], [2.14, 6.12, 35.62], [4.29, 8.11, 33.61], [2.14, 8.11, 33.65], [4.29, 6.1, 34.04], [2.14, 6.11, 31.58], [4.28, 7.89, 31.63]], "relaxed_positions_A": [[0.0, 0.43, 7.63], [2.16, 1.72, 6.89], [2.16, 3.03, 9.21], [0.01, 4.55, 9.33], [0.0, 0.02, 11.48], [2.16, 1.55, 11.42], [2.15, 3.04, 13.6], [0.0, 4.57, 13.6], [4.3, 6.09, 15.75], [2.15, 1.52, 15.75], [2.15, 3.04, 17.9], [4.3, 4.57, 17.9], [0.0, 0.0, 20.05], [2.15, 1.52, 20.05], [2.15, 3.04, 22.21], [0.0, 4.57, 22.21], [4.3, 12.1, 24.46], [2.15, 1.44, 24.28], [2.15, 2.96, 26.39], [4.3, 4.49, 26.37], [4.3, 0.3, 29.02], [2.14, 1.73, 28.64], [0.0, 6.52, 7.63], [2.16, 7.81, 6.89], [2.16, 9.12, 9.21], [0.01, 10.64, 9.33], [0.0, 6.11, 11.48], [2.16, 7.64, 11.42], [2.15, 9.13, 13.6], [0.0, 10.65, 13.6], [4.3, 12.18, 15.75], [2.15, 7.61, 15.75], [2.15, 9.13, 17.9], [4.3, 10.65, 17.9], [0.0, 6.09, 20.05], [2.15, 7.61, 20.05], [2.15, 9.13, 22.21], [0.0, 10.65, 22.21], [4.3, 6.14, 24.3], [2.15, 7.67, 24.38], [2.15, 9.25, 26.52], [4.3, 10.76, 26.78], [4.3, 6.45, 28.05], [2.14, 7.74, 28.72], [4.28, 4.06, 49.13], [2.14, 2.03, 49.02], [4.29, 4.06, 47.07], [2.13, 4.06, 47.08], [4.26, 2.03, 47.04], [2.14, 2.03, 45.06], [4.29, 4.07, 44.92], [2.14, 2.03, 42.45], [4.29, 4.06, 42.32], [2.14, 2.03, 40.33], [4.29, 2.03, 40.33], [2.14, 4.06, 40.33], [4.29, 4.06, 38.34], [2.14, 2.03, 38.21], [4.29, 3.78, 35.79], [2.14, 2.02, 35.59], [4.29, 4.09, 33.68], [2.14, 4.07, 33.72], [4.29, 2.01, 33.37], [2.14, 2.22, 31.69], [4.29, 4.29, 31.66], [4.28, 0.0, 49.13], [2.14, 10.15, 49.02], [4.29, 0.0, 47.07], [2.13, 0.0, 47.08], [4.26, 10.15, 47.04], [2.14, 10.15, 45.06], [4.29, 0.01, 44.92], [2.14, 10.15, 42.45], [4.29, -0.0, 42.32], [2.14, 10.14, 40.33], [4.29, 10.15, 40.33], [2.14, -0.0, 40.33], [4.29, -0.0, 38.34], [2.14, 10.15, 38.21], [4.29, -0.01, 35.54], [2.14, 10.13, 35.56], [4.29, 12.15, 33.5], [2.14, -0.01, 33.39], [4.29, 10.15, 33.4], [2.14, 10.02, 31.47], [4.29, 11.97, 31.1], [4.28, 8.12, 49.13], [2.14, 6.09, 49.02], [4.29, 8.12, 47.07], [2.13, 8.12, 47.08], [4.26, 6.09, 47.04], [2.14, 6.09, 45.06], [4.29, 8.12, 44.92], [2.14, 6.09, 42.45], [4.29, 8.12, 42.32], [2.14, 6.09, 40.33], [4.29, 6.09, 40.33], [2.14, 8.12, 40.33], [4.29, 8.12, 38.34], [2.14, 6.09, 38.21], [4.29, 8.34, 35.78], [2.14, 6.12, 35.63], [4.29, 8.1, 33.62], [2.14, 8.11, 33.65], [4.29, 6.09, 34.0], [2.14, 6.08, 31.61], [4.29, 7.88, 31.63]], "largest_force_eV_per_A": 0.059}, "notes_on_the_results": {"warnings": ["r²SCAN all but closes InAs's gap, so its edges are less sure."]}, "run_times": ["structure search with the learned potential PET-MAD and D3 (107 atoms): 155 s on 16 vCPUs (Intel Xeon).", "r²SCAN+rVV10 potentials and edges of a bulk crystal in our DFT code, 2 runs (2 to 7 atoms): 4 to 8 s each on 16 vCPUs (AMD EPYC).", "HSE06 band edges of a bulk crystal in our DFT code, 2 runs (2 to 7 atoms): 6 to 9 s each on 16 vCPUs (AMD EPYC).", "r²SCAN+rVV10 relaxation of a slab in our DFT code, 3 runs (44 to 107 atoms): 41 to 728 s each on 16 vCPUs (AMD EPYC, Intel Xeon).", "r²SCAN+rVV10 single point of a slab in our DFT code, 3 runs (44 to 107 atoms): 28 to 140 s each on 16 vCPUs (AMD EPYC)."]}